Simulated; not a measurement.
{"series": "Ag clusters on bare GaAs(110)", "what_changes": "the number of atoms", "about": "These values are gathered from the members' own records, and the series may have further members that aren't given here. A pair of members is compared in the methods that have both. The methods disagree on it if two put it in opposite orders, each by more than any stated margin, and it's otherwise too close to tell if one is within that margin. Signs are counted likewise. A percentage is null where the mean size is within the margin. Agreement between methods doesn't show that they're right.", "quantities": [{"quantity": "binding of the last atom, against a lone adatom, in eV", "methods_and_checks": ["Slab DFT in our DFT code, on the lowest flat and heaped clusters that a search with learned potentials and DFT found. Each semilocal method relaxed those, and any hybrid's or VASP's values are single points. A positive binding is a gain. One that breaks or much stretches a bond of the slab counts as reacted, and is used only where no other was found, or where most clusters react. A cluster is heaped if an atom sits on top of others, or stands over 1.2 Å above one and clearly further from the slab, so an upright one counts. Any other is called flat, and can be tilted, puckered or even three-dimensional. Either may be a saddle. This method missed our own marks against measurements. In r²SCAN+rVV10, dimers' binding on metals had a median error of 47% (0.09 eV; always guessing the measured median gives 34%), too strong in 6 of 14, with the right sign in 10 of 11 changes over 0.1 eV. Lone atoms' binding, nearly all on metals, had a median error of 26% (0.53 eV; always guessing the measured median gives 15%), too strong in 21 of 26, with the right sign in 48 of 62 changes over 0.1 eV. Whether the flat cluster of six is the lower gave the observed wetting in 50 of 59 pairs, and wrongly said 'wets' in 9 and 'does not wet' in 0, while guessing that metals alone are wetted gets 50. No nitride, silica or passivated face was among these. The search can miss a form's lowest cluster, and the slab, its mesh or a sheet's cell can be too small. A search of twice the effort from another seed, on 25 random pairs whose surface mostly stays intact, ended over 0.1 eV lower for 8 of 129 structures and as much higher for 1 (by at most 1.2 eV, or 11% of that one's binding against free atoms). It found 6 forms that the first hadn't, and missed 3. With a denser mesh (and a metal one layer thicker) or a wider sheet, the binding per atom of 12 clusters of four against free atoms moved by at most 0.09 eV (2%). Heaped less flat moved by at most 0.11 eV (10% of its mean size), but for one case whose new search missed the lowest heap, by 2.0 eV."], "members": [{"member": "2 atoms", "r²SCAN+rVV10": 0.93, "PBEsol": 0.91, "rev-vdW-DF2": 0.86, "HSE06+D3(BJ)": 1.02}, {"member": "3 atoms", "note": "Its own record lists doubts.", "r²SCAN+rVV10": 0.39, "PBEsol": 0.48, "rev-vdW-DF2": 0.41}, {"member": "4 atoms", "note": "Its flat form's atoms differ in height by 1.0 Å, so that form isn't a level layer. Its own record lists doubts.", "r²SCAN+rVV10": 0.81, "PBEsol": 0.68, "rev-vdW-DF2": 0.68}, {"member": "5 atoms", "note": "Its flat form's atoms differ in height by 1.2 Å, so that form isn't a level layer.", "r²SCAN+rVV10": 0.38, "PBEsol": 0.33, "rev-vdW-DF2": 0.33}, {"member": "6 atoms", "note": "Its flat form's atoms differ in height by 1.0 Å, so that form isn't a level layer. Its own record lists doubts.", "r²SCAN+rVV10": 0.91, "PBEsol": 0.87, "rev-vdW-DF2": 0.89}], "agreement": {"margin": 0.05, "all methods": {"on_each_member's_sign": {"agree": 5, "disagree": 0}, "on_each_pair's_order": {"agree": 8, "disagree": 0, "too_close_to_tell": 2}}, "PBEsol against r²SCAN+rVV10": {"on_each_member's_sign": {"agree": 5, "disagree": 0}, "on_each_pair's_order": {"agree": 8, "disagree": 0, "too_close_to_tell": 2}, "mean_difference": -0.03, "mean_absolute_difference_as_percent_of_the_mean_size": 9.6, "mean_absolute_difference_in_changes_between_members_as_percent_of_their_mean_size": 29.0}, "rev-vdW-DF2 against r²SCAN+rVV10": {"on_each_member's_sign": {"agree": 5, "disagree": 0}, "on_each_pair's_order": {"agree": 8, "disagree": 0, "too_close_to_tell": 2}, "mean_difference": -0.05, "mean_absolute_difference_as_percent_of_the_mean_size": 8.5, "mean_absolute_difference_in_changes_between_members_as_percent_of_their_mean_size": 21.6}}}, {"quantity": "energy per atom over the bulk metal, in eV", "methods_and_checks": ["Slab DFT in our DFT code, on the lowest flat and heaped clusters that a search with learned potentials and DFT found. Each semilocal method relaxed those, and any hybrid's or VASP's values are single points. A positive binding is a gain. One that breaks or much stretches a bond of the slab counts as reacted, and is used only where no other was found, or where most clusters react. A cluster is heaped if an atom sits on top of others, or stands over 1.2 Å above one and clearly further from the slab, so an upright one counts. Any other is called flat, and can be tilted, puckered or even three-dimensional. Either may be a saddle. This method missed our own marks against measurements. In r²SCAN+rVV10, dimers' binding on metals had a median error of 47% (0.09 eV; always guessing the measured median gives 34%), too strong in 6 of 14, with the right sign in 10 of 11 changes over 0.1 eV. Lone atoms' binding, nearly all on metals, had a median error of 26% (0.53 eV; always guessing the measured median gives 15%), too strong in 21 of 26, with the right sign in 48 of 62 changes over 0.1 eV. Whether the flat cluster of six is the lower gave the observed wetting in 50 of 59 pairs, and wrongly said 'wets' in 9 and 'does not wet' in 0, while guessing that metals alone are wetted gets 50. No nitride, silica or passivated face was among these. The search can miss a form's lowest cluster, and the slab, its mesh or a sheet's cell can be too small. A search of twice the effort from another seed, on 25 random pairs whose surface mostly stays intact, ended over 0.1 eV lower for 8 of 129 structures and as much higher for 1 (by at most 1.2 eV, or 11% of that one's binding against free atoms). It found 6 forms that the first hadn't, and missed 3. With a denser mesh (and a metal one layer thicker) or a wider sheet, the binding per atom of 12 clusters of four against free atoms moved by at most 0.09 eV (2%). Heaped less flat moved by at most 0.11 eV (10% of its mean size), but for one case whose new search missed the lowest heap, by 2.0 eV."], "members": [{"member": "2 atoms", "r²SCAN+rVV10": 0.83, "PBEsol": 0.75, "rev-vdW-DF2": 0.72}, {"member": "3 atoms", "note": "Its own record lists doubts.", "r²SCAN+rVV10": 0.86, "PBEsol": 0.74, "rev-vdW-DF2": 0.73}, {"member": "4 atoms", "note": "Its flat form's atoms differ in height by 1.0 Å, so that form isn't a level layer. Its own record lists doubts.", "r²SCAN+rVV10": 0.77, "PBEsol": 0.69, "rev-vdW-DF2": 0.66}, {"member": "5 atoms", "note": "Its flat form's atoms differ in height by 1.2 Å, so that form isn't a level layer.", "r²SCAN+rVV10": 0.8, "PBEsol": 0.73, "rev-vdW-DF2": 0.7}, {"member": "6 atoms", "note": "Its flat form's atoms differ in height by 1.0 Å, so that form isn't a level layer. Its own record lists doubts.", "r²SCAN+rVV10": 0.73, "PBEsol": 0.66, "rev-vdW-DF2": 0.62}], "agreement": {"margin": 0.04, "all methods": {"on_each_member's_sign": {"agree": 5, "disagree": 0}, "on_each_pair's_order": {"agree": 5, "disagree": 0, "too_close_to_tell": 5}}, "PBEsol against r²SCAN+rVV10": {"on_each_member's_sign": {"agree": 5, "disagree": 0}, "on_each_pair's_order": {"agree": 5, "disagree": 0, "too_close_to_tell": 5}, "mean_difference": -0.084, "mean_absolute_difference_as_percent_of_the_mean_size": 10.5, "mean_absolute_difference_in_changes_between_members_as_percent_of_their_mean_size": 34.4}, "rev-vdW-DF2 against r²SCAN+rVV10": {"on_each_member's_sign": {"agree": 5, "disagree": 0}, "on_each_pair's_order": {"agree": 5, "disagree": 0, "too_close_to_tell": 5}, "mean_difference": -0.112, "mean_absolute_difference_as_percent_of_the_mean_size": 14.0, "mean_absolute_difference_in_changes_between_members_as_percent_of_their_mean_size": 18.7}}}, {"quantity": "heaped less flat, for the whole cluster (positive if flat is lower), in eV", "methods_and_checks": ["Slab DFT in our DFT code, on the lowest flat and heaped clusters that a search with learned potentials and DFT found. Each semilocal method relaxed those, and any hybrid's or VASP's values are single points. A positive binding is a gain. One that breaks or much stretches a bond of the slab counts as reacted, and is used only where no other was found, or where most clusters react. A cluster is heaped if an atom sits on top of others, or stands over 1.2 Å above one and clearly further from the slab, so an upright one counts. Any other is called flat, and can be tilted, puckered or even three-dimensional. Either may be a saddle. This method missed our own marks against measurements. In r²SCAN+rVV10, dimers' binding on metals had a median error of 47% (0.09 eV; always guessing the measured median gives 34%), too strong in 6 of 14, with the right sign in 10 of 11 changes over 0.1 eV. Lone atoms' binding, nearly all on metals, had a median error of 26% (0.53 eV; always guessing the measured median gives 15%), too strong in 21 of 26, with the right sign in 48 of 62 changes over 0.1 eV. Whether the flat cluster of six is the lower gave the observed wetting in 50 of 59 pairs, and wrongly said 'wets' in 9 and 'does not wet' in 0, while guessing that metals alone are wetted gets 50. No nitride, silica or passivated face was among these. The search can miss a form's lowest cluster, and the slab, its mesh or a sheet's cell can be too small. A search of twice the effort from another seed, on 25 random pairs whose surface mostly stays intact, ended over 0.1 eV lower for 8 of 129 structures and as much higher for 1 (by at most 1.2 eV, or 11% of that one's binding against free atoms). It found 6 forms that the first hadn't, and missed 3. With a denser mesh (and a metal one layer thicker) or a wider sheet, the binding per atom of 12 clusters of four against free atoms moved by at most 0.09 eV (2%). Heaped less flat moved by at most 0.11 eV (10% of its mean size), but for one case whose new search missed the lowest heap, by 2.0 eV."], "members": [{"member": "3 atoms", "note": "Its own record lists doubts.", "r²SCAN+rVV10": 1.2, "PBEsol": 1.27, "rev-vdW-DF2": 1.06}, {"member": "4 atoms", "note": "Its flat form's atoms differ in height by 1.0 Å, so that form isn't a level layer. Its own record lists doubts.", "r²SCAN+rVV10": 1.19, "PBEsol": 1.13, "rev-vdW-DF2": 0.89, "HSE06+D3(BJ)": 1.22}, {"member": "5 atoms", "note": "Its flat form's atoms differ in height by 1.2 Å, so that form isn't a level layer.", "r²SCAN+rVV10": 0.39, "PBEsol": 0.32, "rev-vdW-DF2": 0.29}, {"member": "6 atoms", "note": "Its flat form's atoms differ in height by 1.0 Å, so that form isn't a level layer. Its own record lists doubts.", "r²SCAN+rVV10": 0.4, "PBEsol": 0.34, "rev-vdW-DF2": 0.31, "HSE06+D3(BJ)": 0.66}], "agreement": {"margin": 0.05, "all methods": {"on_each_member's_sign": {"agree": 4, "disagree": 0}, "on_each_pair's_order": {"agree": 4, "disagree": 0, "too_close_to_tell": 2}}, "PBEsol against r²SCAN+rVV10": {"on_each_member's_sign": {"agree": 4, "disagree": 0}, "on_each_pair's_order": {"agree": 4, "disagree": 0, "too_close_to_tell": 2}, "mean_difference": -0.03, "mean_absolute_difference_as_percent_of_the_mean_size": 8.2, "mean_absolute_difference_in_changes_between_members_as_percent_of_their_mean_size": 13.0}, "rev-vdW-DF2 against r²SCAN+rVV10": {"on_each_member's_sign": {"agree": 4, "disagree": 0}, "on_each_pair's_order": {"agree": 4, "disagree": 0, "too_close_to_tell": 2}, "mean_difference": -0.157, "mean_absolute_difference_as_percent_of_the_mean_size": 19.8, "mean_absolute_difference_in_changes_between_members_as_percent_of_their_mean_size": 20.8}, "HSE06+D3(BJ) against r²SCAN+rVV10": {"on_each_member's_sign": {"agree": 2, "disagree": 0}, "on_each_pair's_order": {"agree": 1, "disagree": 0}, "mean_difference": 0.145, "mean_absolute_difference_as_percent_of_the_mean_size": 18.2, "mean_absolute_difference_in_changes_between_members_as_percent_of_their_mean_size": 29.1}}}]}